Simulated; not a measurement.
{"formula": "La3PtIn11", "space_group": "P4/mmm", "property": "orbital make-up of the electronic states", "method": {"name": "r²SCAN, with Löwdin's projections of the states", "program": "our DFT code", "known_error": "In our tests on 61 crystals, our DFT code and VASP agreed within 0.05 eV on a centre and 1 point on a share nine times in ten, but another choice of orbitals often changes a share by 10 to 60% of itself, and typically moves a centre by 0.1 eV, or by 0.3 for an early metal's d and 0.7 for a metal's p."}, "notes": ["Our DFT code projects the states on free atoms' orbitals, made orthogonal by Löwdin's method, and our own script averages over energy, so counts and shares are approximate.", "A shell's centre is the mean energy of the middle 80% of its filled states, over all its element's atoms, and its marks are the means around their 10% and 90% points. Its count includes its share of the bonds, so a formally empty shell has one too.", "Energies are from the Fermi level, and states are counted down to −12 eV, or −17 for La 5d, In 5s and In 5p. A shell may have gaps between its marks, so its centre is a mean and needn't be a level. Weight in a distant band can pull a mark far out, and the centre too.", "Densities of states are of both spins, and are converged to about 5%, except beside narrow peaks and in dips. Those at the Fermi level are averaged over about 0.1 eV, so beside a steep edge they take in its tail.", "The rest of the states lies in shells that aren't named, such as most elements' outer s, or in no orbital, as between the atoms. Most metals' empty p shells aren't projected on, so their neighbours' counts and shares take in part of that weight.", "The d shell of La is wide enough to take in part of the neighbours' states, so its weight in the filled states and at the Fermi level can be too high.", "The f shell of La is empty in the free atom, so its count is mixed in from other states, and its weight in the filled states and at the Fermi level depends much on the projection.", "These states are calculated without spin–orbit coupling, which would split In 5p and Pt 5d."], "structure": {"cell": {"a": 4.766, "c": 17.108}, "sites": [["La", "1a", 0, 0, 0], ["La", "2g", 0, 0, 0.2782], ["Pt", "1b", 0, 0, 0.5], ["In", "1c", 0.5, 0.5, 0], ["In", "2h", 0.5, 0.5, 0.2798], ["In", "4i", 0, 0.5, 0.1382], ["In", "4i", 0, 0.5, 0.4126]], "relaxed_in": "r²SCAN", "starting_structure": "a guess, made by putting other elements into another crystal's structure, and relaxing or resizing it with learned potentials"}, "values": {"filled_shells": {"La 5d": {"electrons_per_atom": 2.5, "centre_eV": -2.24, "lower_mark_eV": -5.8, "upper_mark_eV": -0.5}, "La 4f": {"electrons_per_atom": 0.1, "centre_eV": -1.19, "lower_mark_eV": -3.9, "upper_mark_eV": -0.1}, "Pt 5d": {"electrons_per_atom": 9.0, "centre_eV": -3.73, "lower_mark_eV": -5.2, "upper_mark_eV": -2.3}, "In 5s": {"electrons_per_atom": 1.1, "centre_eV": -5.36, "lower_mark_eV": -7.9, "upper_mark_eV": -2.1}, "In 5p": {"electrons_per_atom": 1.8, "centre_eV": -2.83, "lower_mark_eV": -6.8, "upper_mark_eV": -0.7}}, "states_at_the_fermi_level_per_eV_per_atom": 0.43, "mean_states_per_eV_per_atom_in_ranges_from_the_fermi_level": {"−1.5 to 0 eV": 0.52, "−0.3 to 0 eV": 0.41, "0 to 0.3 eV": 0.42, "0 to 1.5 eV": 0.48}, "shares_at_the_fermi_level_percent": {"In 5p": 48, "La 5d": 24, "In 5s": 15, "La 4f": 7, "Pt 5d": 3, "the rest": 3}, "states_at_the_fermi_level_per_eV_per_atom_of_its_element": {"La 5d": 0.51, "La 4f": 0.14, "Pt 5d": 0.22, "In 5s": 0.084, "In 5p": 0.28}}, "ground_state": {"method": "r²SCAN", "program": "our DFT code", "energy_above_hull_meV_per_atom": 2, "magnetic_order": "none"}, "notes_on_the_results": {"notes": ["Within 1.5 eV of the Fermi level the density of states, per eV and atom and averaged over about 0.1 eV, is highest (0.81) at −1.40 eV. It stays above half of that from −2.58 to −0.53 eV, which reaches beyond those 1.5 eV. Within 1.5 eV of the Fermi level it is lowest (0.38) at −0.40 eV."]}, "run_times": {"this_property": ["Our DFT code, r²SCAN single point with density of states (15 atoms, 192 k-points, 784-point k-mesh for the density of states): 35 s on 16 vCPUs (AMD EPYC)."]}}